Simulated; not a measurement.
{"film": "amorphous In–W oxide (In:W = 5:1)", "defect": "one H in an oxygen vacancy", "series": "Single H atoms in oxygen vacancies in amorphous In–W oxide (In:W = 5:1), from site to site", "method": "Plane-wave PAW DFT in our DFT code, at the one k-point (¼, ¼, ¼) and at the film's own fixed lattice. r²SCAN found the structures, with the middle of a smooth cutoff at 330 eV in the searches and then at 540 eV. HSE06, DD-PBE0 and HISS are single points at those structures, at 510 eV. DD-PBE0 has 1/ε∞ = 0.258 of exact exchange, by the film's calculated ε∞, and HISS is a double range-separated hybrid. An even number of electrons was relaxed without spin, and then tested for a lower magnetic state in r²SCAN, but in the hybrids' single points only at saddles with a narrow gap, and where W has about a fifth or more of r²SCAN's highest filled level. \"HSE06, relaxed\" is no single point, but has each structure converged again in HSE06. At each charge DFT relaxed starting structures about the site, and for a full shell that stayed there a learned potential proposed more. The lowest form at the site was taken, which needn't be the lowest in the cell. Where hops were searched, it then settled, step by step, into any lower minimum that it reaches with its electrons kept, either over less than 0.2 eV or, if that minimum is no hop away, by a way no higher than its lowest hop. Values are for the settled form unless they say otherwise. No search was made for single electrons on one or two W ions, which r²SCAN may not hold. Only forms with the H on metal were searched, and a hydroxyl beside trapped electrons may lie lower, as one did by 1.1 eV in r²SCAN in a cell of amorphous SnO₂. Further electrons count as the defect's if a metal within 4.2 Å of the H has a good share of them, so their trap may be a new bond beside it. Some starts at −1 moved metals, an O or the H by 1 to 3 Å to make room for one, and how fast such a form arises is unknown. The learned potential followed up only the first round of those starts, and only where that gave a new or lower form. A hop moves an O or H by over 1.5 Å to another site, or changes what an H is bonded to. It keeps any trapped electrons at every minimum and saddle on its way, and in r²SCAN has a barrier back of at least 0.15 eV. Its barrier is r²SCAN's highest saddle over the start, with no zero-point energy or correction for images. Where it has several, those within 0.1 eV of that one were tested too, and some lower ones, as where its prefactor is large. Its rate adds the waiting time over any of them that lengthens the wait by a quarter or more in some method. An untested one may still be the slowest. A rate is along that one way, and counts no time in any minimum but the start. A hop's end may fall further. A single hop may be undone, so these aren't the activation energies of diffusion. Climbing-image nudged elastic bands (NEBs) ran towards the likeliest neighbouring minima. A saddle was sought at each hump, and any that converged was relaxed down both sides, until saddles, or NEBs with no hump, joined the two ends, or a few rounds had run. The lowest hops found are given, with each sort of end in turn. Rates are from harmonic transition-state theory with quantum modes and no thermal expansion, times Skodje and Truhlar's tunnelling factor for a parabolic barrier. A prefactor is one saddle's rate divided by exp(−barrier/kT), so it includes the zero-point energy, which the barrier leaves out. Every method's rate has r²SCAN's prefactor, in which any other mode within 15 cm⁻¹ of zero counts as 15. The modes are the whole cell's, at the lower cutoff. Structures and charges are r²SCAN's. A metal counts as bonded to O and to H within 2.65 and 2.45 Å for In and 2.55 and 2.25 Å for W. A bond to O is broken or made if it passes that by 0.15 Å on both sides. Coordinates are in Å from the O, the vacant site, the H or the middle of two H.", "film's_making": "The film is modelled by 6 cubic and periodic cells of 165 atoms, with no surface and no hydrogen of their own. They're fully oxidised (In at +3, W at +6), so no cation dopes them, and they have no carriers. A learned potential cooled each from a melt, at 30 K/ps from 1,900 to 700 K, at no pressure. Its cations began mixed at random, and cells so small can't show whether they would separate. r²SCAN relaxed the cells to zero pressure, though a cube keeps a shear stress, mostly of 1 to 2 GPa, and aged them: it put a vacancy (neutral, and +2) or a proton at each O, or a hydride beside each metal atom, relaxed, undid that and relaxed again, and kept forms that were over 0.04 eV lower with no O–O or metal–metal bond. A wider search can still find lower ones. A sputtered or ALD film isn't made so, and its structure may differ.", "known_errors": "A random sample of defects was repeated, across some tens of amorphous oxides of In or Sn with various other cations. At the same structures, 55 r²SCAN barriers differed in VASP by 0.04 eV (root mean square; 5% of their mean). Against the RPA at the same structures, 227 barriers differed by 14% of their mean in r²SCAN, 8% in HSE06, 7% in DD-PBE0 and 18% in HISS (root mean squares). On average r²SCAN's were 7% lower, and HISS's 7% higher. The following tests are of the same methods in amorphous In–Ga–Zn oxides, and not in this film. At 34 sites r²SCAN's search was repeated with twice the effort and another seed. Of their 50 lowest barriers, 37 stayed within 0.05 eV. The rest moved by a median of 24%, and three several-fold, mostly as the defect began in another form. At the full cutoff and with opposite finite differences, 12 hops' r²SCAN prefactors moved by 0.08 of a decade (root mean square; 20%), but the harmonic approximation itself wasn't tested. Converged again in cells eight times as large, in r²SCAN at the lower cutoff, 61 barriers moved by 0.10 eV (root mean square; 12% of their mean), and most where the defect rearranges the film widely. Nine more had saddles whose filled level lay over r²SCAN's conduction edge or within 0.3 eV of it, and at least four of those ionised. Even with their electrons kept at the defect, the nine fell by 25% on average (17% in HSE06 at those structures), and two by over 75%.", "lab_check": "Nothing that this method gives for defects in this film has been checked against measurements. Against six measured amorphous oxides with Sn or Mg, HSE06's gaps were on average 31% too narrow, and HISS's and DD-PBE0's 12 and 15% off (root mean squares). What follows is of the same method in oxides of In, Ga and Zn alone. We found no measured barrier or rate that is known to be this defect's, so these values are unchecked. Models of films' anneals and transistors' drift that were built on like calculations have missed their tests against measurements.", "cell": {"atoms": "In50 W10 O105", "side_Å": 13.11, "film's_density_g/cm³": 6.73}, "site": "cell 1, site 114 (In4), an O that was chosen at random, apart from its cell's others", "charges": [{"charge": "+1", "start": {"vacant_O_site_in_the_perfect_film": {"its_metals_(and_how_many_O_each_has)": "In at 2.13 Å (6 O), In at 2.15 Å (6 O), In at 2.19 Å (6 O), In at 2.24 Å (6 O)", "Bader_charge_e": -1.29, "electron's_potential_energy_over_the_mean_at_O_eV": 0.14}, "hydrogen_is": "H on metal", "hydrogen": [{"nearest_O_Å": 2.603, "its_metals": "In at 1.91 Å (5 O), In at 2.22 Å (5 O), In at 2.41 Å (5 O)", "Bader_charge_e": -0.5}]}, "search": "36 relaxations at neighbouring places, 25 NEBs and 30 saddles", "hops": [{"hop": "from H on metal to a hydroxyl", "saddles_on_the_way": 1, "H_moves_Å": [1.54], "film's_change": {"furthest_move": "In by 0.56 Å", "move_over_0.5_Å": "1 In and 1 O", "bonds_broken": "1 In–O", "bonds_made": "2 In–O and 1 W–O"}, "saddle": {"its_unstable_mode_moves_most": "H", "hydrogen": [{"nearest_O_Å": 1.403, "next_O_Å": 2.47, "between_those_O_Å": 2.81, "nearest_O's_metals": "In at 2.11 Å (5 O), In at 2.13 Å (5 O), In at 2.22 Å (6 O)", "its_metals": "In at 1.95 Å (5 O), In at 2.45 Å (5 O)", "Bader_charge_e": -0.01}], "atoms_within_3.5_Å_of_the_moving_H_xyz": "H 0.00 0.00 0.00; O -1.04 0.71 -0.62; In 0.51 -1.31 1.35; In 0.40 2.18 -1.05; In -1.63 -1.19 -1.39; O -1.34 -0.03 2.08; O 1.59 0.72 -2.16; O 0.16 -1.53 -2.36; O -1.79 -2.12 0.54; In 2.54 -0.70 -1.04; In -2.20 1.75 0.96; O 1.46 -0.11 2.92; O 2.52 -2.02 0.67; O 1.94 2.79 0.38; In 2.47 1.43 1.91; O -0.82 3.33 0.31", "imaginary_wavenumber_cm⁻¹": 1214}, "end": {"hydrogen_is": "a hydroxyl", "hydrogen": [{"nearest_O_Å": 0.987, "next_O_Å": 2.17, "between_those_O_Å": 2.78, "nearest_O's_metals": "In at 2.20 Å (5 O), In at 2.25 Å (5 O), In at 2.32 Å (6 O)", "Bader_charge_e": 0.5}], "trapped_electrons": {"of_the_highest_filled_level": "In with 5 O has 19% (and gains 0.73 e), In with 5 O has 7% (and gains 0.23 e)", "closest_of_those_metals": "In–In at 3.04 Å, against 3.31 in the perfect film"}}, "end_over_the_start_eV": {"r²SCAN": 0.43, "HSE06": 0.51, "DD-PBE0": 0.54, "HISS": 0.89}, "barrier_eV": {"r²SCAN": 0.98, "HSE06": 1.12, "DD-PBE0": 1.15, "HISS": 1.43, "HSE06, relaxed": 1.09}, "barrier's_range_across_methods": {"eV": 0.45, "percent_of_their_mean": 39}, "zero-point_change_eV": -0.08, "rates": {"100 °C": {"prefactor_THz": 860.0, "log10_of_the_rate_per_second": {"r²SCAN": 1.6, "HSE06": -0.2, "DD-PBE0": -0.6, "HISS": -4.4, "HSE06, relaxed": 0.2}, "range_in_decades": 6.1, "H's_rate_over_D's": 2.9}, "250 °C": {"prefactor_THz": 320.0, "log10_of_the_rate_per_second": {"r²SCAN": 5.0, "HSE06": 3.7, "DD-PBE0": 3.5, "HISS": 0.7, "HSE06, relaxed": 4.0}, "range_in_decades": 4.3, "H's_rate_over_D's": 1.9}, "400 °C": {"prefactor_THz": 220.0, "log10_of_the_rate_per_second": {"r²SCAN": 7.0, "HSE06": 6.0, "DD-PBE0": 5.8, "HISS": 3.6, "HSE06, relaxed": 6.2}, "range_in_decades": 3.4, "H's_rate_over_D's": 1.6}}, "notes": ["At the end, relaxing in HSE06 led to another structure, with a move of 1.0 Å, so that has no value."]}, {"hop": "from H on metal to a hydroxyl", "saddles_on_the_way": 1, "H_moves_Å": [2.55], "film's_change": {"furthest_move": "O by 1.14 Å", "move_over_0.5_Å": "4 O and 2 In", "bonds_broken": "3 In–O", "bonds_made": "4 In–O and 1 W–O"}, "saddle": {"its_unstable_mode_moves_most": "H", "hydrogen": [{"nearest_O_Å": 1.415, "next_O_Å": 2.6, "between_those_O_Å": 2.65, "nearest_O's_metals": "In at 2.06 Å (4 O), In at 2.10 Å (4 O), In at 2.48 Å (5 O)", "its_metals": "In at 2.07 Å (5 O), In at 2.12 Å (4 O), In at 2.43 Å (4 O)", "Bader_charge_e": -0.04}], "atoms_within_3.5_Å_of_the_moving_H_xyz": "H 0.00 0.00 0.00; O -0.49 -0.23 -1.31; In -0.02 -0.14 2.07; In 2.00 0.67 -0.23; In -2.37 0.26 -0.49; O 0.94 2.00 -1.37; In -0.51 -2.29 -1.40; O -2.39 -0.87 1.31; O -1.93 2.20 -0.01; O 2.50 -1.25 -0.96; O 2.07 -1.11 2.14; O 0.34 -3.26 0.28; In 0.47 1.09 -3.17; In -0.31 3.42 -0.28", "imaginary_wavenumber_cm⁻¹": 1235}, "end": {"hydrogen_is": "a hydroxyl", "hydrogen": [{"nearest_O_Å": 1.02, "next_O_Å": 1.49, "between_those_O_Å": 2.49, "nearest_O's_metals": "In at 2.06 Å (4 O), In at 2.10 Å (4 O)", "Bader_charge_e": 0.61}], "trapped_electrons": {"of_the_highest_filled_level": "In with 5 O has 23% (and gains 0.70 e), In with 4 O has 15% (and gains 0.48 e)", "closest_of_those_metals": "In–In at 2.90 Å, against 3.31 in the perfect film"}}, "end_over_the_start_eV": {"r²SCAN": 0.17, "HSE06": 0.01, "DD-PBE0": 0.02, "HISS": 0.11, "HSE06, relaxed": 0.02}, "barrier_eV": {"r²SCAN": 1.23, "HSE06": 1.29, "DD-PBE0": 1.3, "HISS": 1.54, "HSE06, relaxed": 1.25}, "barrier's_range_across_methods": {"eV": 0.31, "percent_of_their_mean": 23}, "zero-point_change_eV": -0.05, "rates": {"100 °C": {"prefactor_THz": 600.0, "log10_of_the_rate_per_second": {"r²SCAN": -1.8, "HSE06": -2.6, "DD-PBE0": -2.8, "HISS": -6.0, "HSE06, relaxed": -2.1}, "range_in_decades": 4.2, "H's_rate_over_D's": 3.0}, "250 °C": {"prefactor_THz": 250.0, "log10_of_the_rate_per_second": {"r²SCAN": 2.6, "HSE06": 2.0, "DD-PBE0": 1.8, "HISS": -0.4, "HSE06, relaxed": 2.3}, "range_in_decades": 3.0, "H's_rate_over_D's": 1.9}, "400 °C": {"prefactor_THz": 190.0, "log10_of_the_rate_per_second": {"r²SCAN": 5.1, "HSE06": 4.6, "DD-PBE0": 4.5, "HISS": 2.8, "HSE06, relaxed": 4.9}, "range_in_decades": 2.3, "H's_rate_over_D's": 1.7}}}, {"hop": "H moves among the metals", "saddles_on_the_way": 2, "H_moves_Å": [4.12], "film's_change": {"furthest_move": "O by 0.82 Å", "move_over_0.5_Å": "2 O", "bonds_broken": "3 In–O", "bonds_made": "2 In–O"}, "saddle": {"its_unstable_mode_moves_most": "H", "hydrogen": [{"nearest_O_Å": 2.336, "its_metals": "In at 1.90 Å (5 O), In at 1.92 Å (4 O)", "Bader_charge_e": -0.46}], "atoms_within_3.5_Å_of_the_moving_H_xyz": "H 0.00 0.00 0.00; In 1.33 1.15 0.72; In -1.33 -1.34 -0.31; O -2.08 0.52 -0.92; O 2.30 -0.71 0.09; O 0.17 2.62 -0.27; O 0.89 0.02 2.50; In -0.67 1.61 -2.00; O -0.02 -2.48 -1.47; O -0.49 -2.55 1.37; In 1.88 -1.62 -1.86; In 1.71 -1.99 1.87; O -0.48 0.04 -3.37", "imaginary_wavenumber_cm⁻¹": 185}, "end": {"hydrogen_is": "H on metal", "hydrogen": [{"nearest_O_Å": 2.374, "its_metals": "In at 1.85 Å (5 O), In at 2.08 Å (5 O), In at 2.39 Å (5 O)", "Bader_charge_e": -0.47}]}, "end_over_the_start_eV": {"r²SCAN": 0.88, "HSE06": 0.93, "DD-PBE0": 0.94, "HISS": 0.94, "HSE06, relaxed": 0.95}, "barrier_eV": {"r²SCAN": 1.57, "HSE06": 1.66, "DD-PBE0": 1.67, "HISS": 1.75, "HSE06, relaxed": 1.68}, "barrier's_range_across_methods": {"eV": 0.18, "percent_of_their_mean": 11}, "zero-point_change_eV": -0.02, "rates": {"100 °C": {"prefactor_THz": 11.0, "log10_of_the_rate_per_second": {"r²SCAN": -8.1, "HSE06": -9.4, "DD-PBE0": -9.6, "HISS": -10.6, "HSE06, relaxed": -9.7}, "range_in_decades": 2.5, "H's_rate_over_D's": 1.1}, "250 °C": {"prefactor_THz": 11.0, "log10_of_the_rate_per_second": {"r²SCAN": -2.0, "HSE06": -3.0, "DD-PBE0": -3.1, "HISS": -3.8, "HSE06, relaxed": -3.2}, "range_in_decades": 1.8, "H's_rate_over_D's": 1.1}, "400 °C": {"prefactor_THz": 11.0, "log10_of_the_rate_per_second": {"r²SCAN": 1.3, "HSE06": 0.6, "DD-PBE0": 0.5, "HISS": 0.0, "HSE06, relaxed": 0.5}, "range_in_decades": 1.4, "H's_rate_over_D's": 1.1}}}]}], "note_on_the_runs": "A run of rough relaxations has up to four, with the time of all and the steps of the longest.", "run_times": ["rough r²SCAN relaxations of a search, in our DFT code, 9 runs (165 atoms): 575 to 2,660 s each on 4 vCPUs (AMD EPYC, Intel Xeon).", "rough r²SCAN bands, with their saddles and descents, in our DFT code, 25 runs (165 atoms): 349 to 9,827 s each on 4 vCPUs (AMD EPYC, Intel Xeon).", "r²SCAN saddle search and single point, in our DFT code, 3 runs (165 atoms): 298 to 995 s each on 8 vCPUs (AMD EPYC, Intel Xeon).", "single points in HSE06, DD-PBE0, HISS, with the search for lower states, in our DFT code, 6 runs (165 atoms): 44 to 62 s each on one H100.", "HSE06 saddle search and single point, in our DFT code, 3 runs (165 atoms): 38 to 57 s each on one H100.", "r²SCAN relaxation and single point, in our DFT code, 3 runs (165 atoms): 374 to 569 s each on 8 vCPUs (AMD EPYC, Intel Xeon).", "HSE06 relaxation and single point, in our DFT code, 3 runs (165 atoms): 25 to 42 s each on one H100.", "the whole cell's rough r²SCAN force constants, by finite differences, in our DFT code, 4 runs (165 atoms): 169 to 214 s each on one H100."]}